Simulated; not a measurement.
{"film": "amorphous InGaZnO₄", "defect": "one added Cl", "series": "Added Cl atoms in amorphous InGaZnO₄, from site to site", "method": "Plane-wave PAW DFT in our DFT code, at the one k-point (¼, ¼, ¼) and at the film's own fixed lattice. r²SCAN found the structures, with the middle of a smooth cutoff at 330 eV in the searches and then at 540 eV. HSE06, DD-PBE0 and HISS are single points at those structures, at 510 eV. DD-PBE0 has 1/ε∞ = 0.276 of exact exchange, by the film's calculated ε∞, and HISS is a double range-separated hybrid. An even number of electrons was relaxed without spin, and then tested for a lower magnetic state in r²SCAN, but not in the hybrids. \"HSE06, relaxed\" is no single point, but has each structure converged again in HSE06. At each charge DFT relaxed starting structures about the site. Where a first round of those gave a form of the wanted sort, with an even number of electrons, a learned potential proposed more. The lowest form of that sort was taken, which needn't be the lowest in the cell. Where hops were searched, it then settled, step by step, into any lower minimum that it reaches with its charge kept, either over less than 0.2 eV or, if that minimum is no hop away, by a way no higher than its lowest hop. The film wasn't annealed about it. Only the ion Cl⁻ was searched, between the film's atoms or in the place of an O that it pushes out. The first starts lay within about 3.5 Å of the chosen O, and were followed wherever they relaxed to. A hop moves the defect by over 1.5 Å, or changes which anions are bonded to each other. It keeps its charge all the way, and in r²SCAN has a barrier back of at least 0.15 eV. Ways on which the charge leaves for a band weren't aimed at, and don't count. A move of under 2.5 Å counts only if the ion both loses a metal and gains one. Changing places with an O was hardly searched. A hop may only cross the void that it's in, and leaving that can take several times as much, so the lowest doesn't show how mobile it is. A hop's barrier is r²SCAN's highest saddle over the start, with no zero-point energy or correction for images. Where it has several, those within 0.1 eV of that one were tested too, and some lower ones, as where its prefactor is large. Its rate adds the waiting time over any of them that lengthens the wait by a quarter or more in some method. An untested one may still be the slowest. A rate is along that one way, and counts no time in any minimum but the start. A hop's end may fall further. A single hop may be undone, so these aren't the activation energies of diffusion. Climbing-image nudged elastic bands (NEBs) ran towards the likeliest neighbouring minima. A saddle was sought at each hump, and any that converged was relaxed down both sides, until saddles, or NEBs with no hump, joined the two ends, or a few rounds had run. The lowest hops found are given, with each sort of end in turn. Rates are from harmonic transition-state theory with quantum modes and no thermal expansion, times Skodje and Truhlar's tunnelling factor for a parabolic barrier. A prefactor is one saddle's rate divided by exp(−barrier/kT), so it includes the zero-point energy, which the barrier leaves out. Every method's rate has r²SCAN's prefactor, in which any other mode within 15 cm⁻¹ of zero counts as 15. The modes are the whole cell's, at the lower cutoff. Structures and charges are r²SCAN's. A way that was still unjoined after a few rounds of NEBs was dropped, unless those put it under every joined hop, in which case more were run. In, Ga and Zn count as bonded to O, F or N within 2.65, 2.35 and 2.5 Å, and to Cl within 0.35 more. Two anions are bonded within 2.1 Å, or 2.3 with Cl. A metal's count of O leaves out an added O₂. Its bond to O is broken or made if it passes that length by 0.15 Å on both sides.", "film's_making": "The film is modelled by 8 cubic, periodic and stoichiometric cells of 168 atoms, with no surface and no hydrogen of their own. A learned potential cooled each from a melt, at 10 K/ps from 1,900 to 700 K, at no pressure. r²SCAN relaxed the cells to zero pressure, though a cube keeps a shear stress of about 1 GPa, and aged them: it put a vacancy (neutral, and +2) or a proton at each O, or a hydride beside each metal atom, relaxed, undid that and relaxed again, and kept any form that was over 0.04 eV lower with no O–O or metal–metal bond. A wider search can still find lower ones. A sputtered or ALD film isn't made so, and its structure may differ.", "known_errors": "At 14 sites of seven such defects in two compositions, r²SCAN's search was repeated with about twice the starts and paths. Two, of F and Cl in an O's place, found lower starts and hadn't ended. Of the others' 14 lowest barriers, eight stayed within 0.05 eV, and six fell, by 3 to 23%, so a lower hop is often missed. Converged again in cells four times as large, in r²SCAN at the lower cutoff, 13 barriers moved by 0.06 eV (root mean square; 4% of their mean), and one of them by about 20%. Another, which moves 26 atoms, didn't converge there. At the same structures, 94 r²SCAN barriers, none of them O₂'s, differed in VASP by 0.05 eV (root mean square; 4% of their mean), and the oxide ion's by 9%. Against the RPA at the same structures, 131 barriers of F, Cl, N₂ and the oxide ion differed by 8% in r²SCAN, 4% in HSE06, 5% in DD-PBE0 and 14% in HISS (root mean squares, over their mean of 1.3 eV). These defects' prefactors weren't tested, and nor was the harmonic approximation.", "lab_check": "We know of no measured barrier or rate that is surely this defect's, so these values are unchecked.", "cell": {"atoms": "In24 Ga24 Zn24 O96", "side_Å": 12.93, "film's_density_g/cm³": 5.84}, "site": "cell 2, site 148, an O that was chosen at random, apart from its cell's others", "charges": [{"charge": "−1", "start": {"it_is": "a chloride ion", "its_anions": [{"atom": "Cl", "its_metals_(and_how_many_O_each_has)": "Zn at 2.63 Å (4 O), In at 2.69 Å (5 O), Zn at 2.81 Å (4 O), In at 2.96 Å (6 O)", "Bader_charge_e": -0.72}]}, "search": "42 relaxations at neighbouring places, 52 NEBs and 33 saddles, some of which may be the same", "hops": [{"hop": "Cl moves to another place", "its_move_Å": 4.35, "its_metals": {"kept": "Zn", "lost": "In2Zn", "gained": "Zn"}, "saddles_on_the_way": 4, "film's_change": {"furthest_move": "Cl by 4.35 Å", "move_over_0.5_Å": "1 Cl, 6 O, 1 Ga, 6 Zn and 1 In", "bonds_broken": "2 In–O, 1 Ga–O and 7 Zn–O", "bonds_made": "2 In–O, 2 Ga–O and 4 Zn–O"}, "saddle": {"its_unstable_mode_moves_most": "Cl", "its_anions": [{"atom": "Cl", "its_metals_(and_how_many_O_each_has)": "Zn at 2.21 Å (3 O), In at 2.67 Å (6 O)", "Bader_charge_e": -0.64}], "atoms_within_3.5_Å_of_the_moving_Cl_xyz": "Cl 0.00 0.00 0.00; Zn 0.52 -2.13 -0.23; In 0.93 0.86 -2.35; O 1.40 -1.30 -2.14; O -2.06 1.93 0.72; O 0.13 1.00 2.81; O -1.59 -1.42 2.23; O 1.33 2.53 -1.22; Ga -0.75 2.39 1.95; O -1.14 1.64 -2.54; Zn 1.92 0.73 2.52; O -3.24 -0.43 -0.25; O 2.27 -2.45 0.35; In -2.84 1.18 -1.41; In -2.94 0.11 1.71", "imaginary_wavenumber_cm⁻¹": 20}, "end": {"it_is": "a chloride ion", "its_anions": [{"atom": "Cl", "its_metals_(and_how_many_O_each_has)": "Zn at 2.29 Å (3 O), Zn at 2.31 Å (3 O)", "Bader_charge_e": -0.67}]}, "end_over_the_start_eV": {"r²SCAN": 1.35, "HSE06": 1.36, "DD-PBE0": 1.34, "HISS": 1.26, "HSE06, relaxed": 1.38}, "barrier_eV": {"r²SCAN": 1.65, "HSE06": 1.56, "DD-PBE0": 1.52}, "barrier's_range_across_methods": {"eV": 0.32, "percent_of_their_mean": 21}, "zero-point_change_eV": 0.11, "other_saddles_that_slow_it": [{"over_r²SCAN's_highest_eV": {"r²SCAN": -0.12, "HSE06": 0.06, "DD-PBE0": 0.09, "HISS": 0.26}, "imaginary_wavenumber_cm⁻¹": 56, "zero-point_change_eV": 0.03, "prefactor_THz": {"100 °C": 2.9, "250 °C": 3.5, "400 °C": 3.9}}], "rates": {"100 °C": {"prefactor_THz": 0.027, "log10_of_the_rate_per_second": {"r²SCAN": -11.8, "HSE06": -10.7, "DD-PBE0": -10.1, "HISS": -8.9}, "range_in_decades": 2.9}, "250 °C": {"prefactor_THz": 0.046, "log10_of_the_rate_per_second": {"r²SCAN": -5.2, "HSE06": -4.4, "DD-PBE0": -4.0, "HISS": -2.8}, "range_in_decades": 2.4}, "400 °C": {"prefactor_THz": 0.058, "log10_of_the_rate_per_second": {"r²SCAN": -1.6, "HSE06": -1.0, "DD-PBE0": -0.6, "HISS": 0.5}, "range_in_decades": 2.1}}, "notes": ["At the saddle, relaxing in HSE06 led to another structure, with a move of 0.5 Å, so that has no value.", "Its rates count the other saddle given too, while the barrier and the prefactor beside them are those of r²SCAN's highest alone. A height over it is from single points at both saddles, as the search left them, with spin tested only at a narrow gap.", "Much of the cell rearranges on the way, so its barrier and prefactor may depend strongly on the cell's size."]}, {"hop": "Cl moves to another place", "its_move_Å": 4.32, "its_metals": {"kept": "In", "lost": "InZn2", "gained": "InZn2"}, "saddles_on_the_way": 1, "film's_change": {"furthest_move": "Cl by 4.32 Å", "move_over_0.5_Å": "1 Cl, 2 O and 1 Zn", "bonds_broken": "1 Zn–O", "bonds_made": "1 Ga–O"}, "saddle": {"its_unstable_mode_moves_most": "Cl", "its_anions": [{"atom": "Cl", "its_metals_(and_how_many_O_each_has)": "Zn at 2.21 Å (4 O), In at 2.55 Å (6 O)", "Bader_charge_e": -0.66}], "atoms_within_3.5_Å_of_the_moving_Cl_xyz": "Cl 0.00 0.00 0.00; Zn 0.51 1.03 1.89; In -1.66 -1.87 -0.52; O -0.77 -0.72 -2.45; O 1.76 1.15 -1.89; O -1.07 -2.25 1.40; O 0.86 2.75 0.60; O -1.37 0.70 2.83; Ga 0.64 0.32 -3.17; O 2.35 0.62 2.33; In 3.22 0.08 -1.13; Ga -1.97 -1.10 2.59", "imaginary_wavenumber_cm⁻¹": 101}, "end": {"it_is": "a chloride ion", "its_anions": [{"atom": "Cl", "its_metals_(and_how_many_O_each_has)": "Zn at 2.59 Å (4 O), In at 2.65 Å (4 O), Zn at 2.79 Å (4 O), In at 2.96 Å (5 O)", "Bader_charge_e": -0.71}]}, "end_over_the_start_eV": {"r²SCAN": 0.68, "HSE06": 0.6, "DD-PBE0": 0.58, "HISS": 0.47, "HSE06, relaxed": 0.6}, "barrier_eV": {"r²SCAN": 1.82, "HSE06": 1.76, "DD-PBE0": 1.74, "HISS": 1.63, "HSE06, relaxed": 1.73}, "barrier's_range_across_methods": {"eV": 0.19, "percent_of_their_mean": 11}, "zero-point_change_eV": 0.07, "rates": {"100 °C": {"prefactor_THz": 0.28, "log10_of_the_rate_per_second": {"r²SCAN": -13.2, "HSE06": -12.3, "DD-PBE0": -12.0, "HISS": -10.6, "HSE06, relaxed": -11.9}, "range_in_decades": 2.6}, "250 °C": {"prefactor_THz": 0.41, "log10_of_the_rate_per_second": {"r²SCAN": -6.0, "HSE06": -5.3, "DD-PBE0": -5.1, "HISS": -4.1, "HSE06, relaxed": -5.1}, "range_in_decades": 1.9}, "400 °C": {"prefactor_THz": 0.48, "log10_of_the_rate_per_second": {"r²SCAN": -2.0, "HSE06": -1.5, "DD-PBE0": -1.3, "HISS": -0.5, "HSE06, relaxed": -1.3}, "range_in_decades": 1.4}}}], "barriers_of_the_other_hops_that_were_found,_in_r²SCAN_at_the_lower_cutoff_eV": [1.99, 2.14, 2.41], "notes": ["While its hops were searched, it settled 0.08 eV under the first search's lowest form, in r²SCAN, and they start from there."]}], "note_on_the_runs": "A run of rough relaxations has up to four, with the time of all and the steps of the longest.", "run_times": ["rough r²SCAN relaxations of a search, in our DFT code, 12 runs (169 atoms): 199 to 1,378 s each on 4 vCPUs (AMD EPYC, Intel Xeon).", "rough r²SCAN bands, with their saddles and descents, in our DFT code, 52 runs (169 atoms): 210 to 6,326 s each on 4 vCPUs (AMD EPYC, Intel Xeon).", "r²SCAN saddle search and single point, in our DFT code, 2 runs (169 atoms): 204 to 684 s each on 8 vCPUs (AMD EPYC).", "single points in HSE06, DD-PBE0, HISS, with the search for lower states, in our DFT code, 4 runs (169 atoms): 39 to 44 s each on one H100.", "HSE06 saddle search and single point, in our DFT code, 2 runs (169 atoms): 58 to 72 s each on one H100.", "r²SCAN relaxation and single point, in our DFT code, 2 runs (169 atoms): 241 s each on 8 vCPUs (Intel Xeon).", "HSE06 relaxation and single point, in our DFT code, 2 runs (169 atoms): 25 to 26 s each on one H100.", "the whole cell's rough r²SCAN force constants, by finite differences, in our DFT code, 5 runs (169 atoms): 202 to 230 s each on one H100.", "single points in r²SCAN, HSE06, DD-PBE0, HISS, with the search for lower states, in our DFT code, 3 runs (169 atoms): 45 to 70 s each on one H100."]}